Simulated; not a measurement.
{"property": "cleavage", "host": "PbTe", "host_structure": "rock-salt", "plane": "(1 0 0)", "series": ["The cleavage of rock-salt PbTe", "The cleavage of rock-salt crystals on (1 0 0)"], "definition": "The work of separation is the energy to part the crystal at a cut, per unit area, and so is the sum of the two new faces' energies. The rigid one moves the two sides apart with no atom relaxed, and the traction is its slope with the opening. The cut is the one with the lowest relaxed work that was found in the plane's own cell, and the lowest work also counts any wider cell that was searched. Griffith's toughness is the stress intensity at which a sharp mode-I crack on this plane releases the lowest work, by anisotropic elasticity in plane strain. It is given as a range over the directions of the crack's front. It leaves out lattice trapping and plastic flow, so a ductile metal's real toughness is far higher. The z axis is the plane's normal, so a slab's upper face is (1 0 0).", "method": "r²SCAN in VASP 6.6.1 (a patched build), on 10 atoms that are 16.3 Å thick, in a cell of 4.62 × 4.62 Å, with about 12.5 Å of vacuum once they're apart. The learned potential PET-MAD ranked 2 cuts of the plane's own cell, and searched the lowest for other forms, in 34 relaxations from shakes and bursts of heat. It searched 2 doubled cells and the 2×2 one likewise, for reconstructions and stepped cuts, in 1165 more. r²SCAN then relaxed the starts that are listed, and every value and structure here is DFT's. No atom was added or removed, and a reconstruction of a longer period would be missed. Proposed forms in which a layer peels off were left out, since in a metastable crystal they begin another phase. So were clean faces on which the search's heat or hard shakes had put an atom on another element's site, or sunk one metal below another, which takes diffusion. The slab's middle, with 2 of its atoms, was held as in the crystal. The rest was relaxed on 25 k-points, and the energy is on 64 k-points, with Gaussian smearing of 0.1 eV and, where its faces differ, a dipole correction. A relaxation had that only if the slab has a gap and its two vacuum levels differ by over 1 eV. The closed cell has the same points in the plane, and its cut was opened by lengthening its third vector, with fewer points along that as it opens. All values are from plane waves to 600 eV and the PAW datasets Pb_d_GW and Te (but Pb_d in HSE06 and Te_GW in HSE06). Stresses were corrected for the basis's Pulay stress. Moments, parallel on each face, were tried on the atoms that lose bonds, in the rigid cut and in any low slab with a gap under 0.6 eV. A magnetic state is given if it's over 4 meV lower, so where moments are just setting in, a traction can be too high by a few per cent of the peak. PBEsol and r²SCAN+rVV10 repeated the key energies, and the traction at r²SCAN's peak, as single points on its structures, strained to their own lattices, but for r²SCAN+rVV10, which is on r²SCAN's. HSE06 repeated the relaxed work on the unstrained structures and 16 k-points, with r²SCAN's change to the finer mesh added. The other functionals had the starting moments of r²SCAN's magnetic states, and tried no others. Bader's charges are from critic2. Neighbours are listed out to 3.99 Å, or to 1.22 times the nearest one's distance if that is more, and gaps are those on the k-mesh. There is no spin–orbit coupling, zero-point motion or temperature.", "known_errors": "On the cases calculated so far, the main method missed its check against published measurements, most of them taken from abstracts or at second hand: Griffith's toughness was off by 31% (0.18 MPa√m) at the median of 37 measured planes of brittle crystals, and too low in 25, and the order was right in 92% of the pairs whose measurements differ by over 30%. The plane of lowest toughness was one that is seen to cleave most readily in 36 of 47 crystals. In a sample of planes, a finer k-mesh or a thicker slab moved the work by under 1%, but by 3% where a face reconstructs deeply. Single points in a second code, our DFT code, on the same structures gave most works within 2%, and all within about 4%. With dispersion a slab still attracts its images: twice the vacuum raised such functionals' works by up to 0.013 J/m², which is 3% of a layered crystal's. A harder search of the wider cells was then added wherever a wider form competes, except in metallic elements, but such a plane may have a still lower one. The traction is that of the cut of the lowest rigid work, and on the learned potential another cut's peak is over 10% lower in 4% of planes.", "rigid_work_of_separation_J_per_m2": {"r2SCAN": 0.546, "PBEsol": 0.58, "r2SCAN+rVV10": 0.792}, "relaxed_work_of_separation_J_per_m2": {"r2SCAN": 0.443, "PBEsol": 0.492, "r2SCAN+rVV10": 0.681, "HSE06": 0.367}, "agreement_on_the_lowest_work": "The methods span 0.314 J/m², or 63% of their mean size.", "peak_traction_GPa": {"r2SCAN": 3.93, "PBEsol": 4.62, "r2SCAN+rVV10": 4.71}, "agreement_on_the_traction": "The methods span 0.78 GPa, or 18% of their mean size.", "opening_at_the_peak_r2SCAN_ang": 0.45, "Griffith_toughness_r2SCAN_MPa_sqrt_m": [0.18, 0.182], "stiffness_along_the_normal_r2SCAN_GPa": 114, "cut": {"bonds_broken_in_the_cell": "2 Pb–Te of 3.27 Å", "outermost_atoms": "1 Pb + 1 Te on both faces", "gap_between_its_atomic_planes_ang": 3.27, "bonds_broken_per_nm2": 9.4, "rigid_work_per_broken_bond_r2SCAN_eV": 0.36}, "perfect_crystal_r2SCAN": {"space_group": "Fm-3m (225)", "conventional_cell_to_which_the_indices_refer": {"a_ang": 6.535}, "gap_eV": 1.09, "atoms": [{"element": "Pb", "neighbours_ang": "6 Te at 3.268", "bader_charge_e": 0.77}, {"element": "Te", "neighbours_ang": "6 Pb at 3.268", "bader_charge_e": -0.77}]}, "starts_on_the_coarser_mesh_r2SCAN": [{"start": "the rigid cut", "work_J_per_m2": 0.44, "ended": "as the one given"}, {"start": "a shake of the best", "work_J_per_m2": 0.44}], "relaxed_slab_r2SCAN": {"slab_gap_eV": 1.17, "ionisation_energy_of_the_highest_filled_level_which_may_be_a_surface_state_eV": 4.76, "outermost_atoms_of_either_face": [{"element": "Te", "depth_ang": 0.0, "moved_outwards_ang": -0.02, "moved_sideways_ang": 0.0, "neighbours_ang": "1 Pb at 3.144, 4 Pb at 3.271", "bader_charge_e": -0.77}, {"element": "Pb", "depth_ang": 0.16, "moved_outwards_ang": -0.18, "moved_sideways_ang": 0.0, "neighbours_ang": "1 Te at 3.075, 4 Te at 3.271", "bader_charge_e": 0.76}], "structure": {"cell_ang": [[4.621, 0.0, 0.0], [0.0, 4.621, 0.0], [0.0, 0.0, 25.6]], "atoms_ang": ["Pb 2.311 2.311 6.428", "Te -4.621 0.000 6.272", "Pb 4.621 4.621 9.417", "Te -2.311 2.311 9.504", "Pb 6.932 6.932 12.785", "Te 0.000 4.621 12.785", "Pb 9.242 9.242 16.154", "Te 2.311 6.932 16.067", "Pb 11.553 11.553 19.142", "Te 4.621 9.242 19.298"]}}, "run_times": ["r²SCAN relaxation of the crystal, in VASP (2 atoms): 177 s on 16 vCPUs (AMD EPYC).", "a search of cuts and their faces on the learned potential PET-MAD (10 atoms): 60 s on 16 vCPUs (Intel Xeon).", "r²SCAN relaxation of a slab, in VASP (10 atoms): 376 s on 16 vCPUs (AMD EPYC).", "r²SCAN relaxation of a slab, from a shake, in VASP (10 atoms): 422 s on 16 vCPUs (Intel Xeon).", "r²SCAN single point of the closed cell, in VASP, 2 runs (10 atoms): 49 to 181 s each on 16 vCPUs (AMD EPYC, Intel Xeon).", "r²SCAN single point of a slab, in VASP, 3 runs (10 atoms): 116 to 715 s each on 16 vCPUs (AMD EPYC).", "r²SCAN single point of a partly opened cut, in VASP, 10 runs (10 atoms): 110 to 213 s each on 16 vCPUs (AMD EPYC, Intel Xeon).", "PBEsol relaxation of the crystal, in VASP (2 atoms): 54 s on 16 vCPUs (AMD EPYC).", "PBEsol single point of the closed cell, in VASP (10 atoms): 61 s on 16 vCPUs (AMD EPYC).", "PBEsol single point of a slab, in VASP, 2 runs (10 atoms): 90 to 114 s each on 16 vCPUs (AMD EPYC).", "PBEsol single point of a partly opened cut, in VASP (10 atoms): 83 s on 16 vCPUs (AMD EPYC).", "r²SCAN+rVV10 single point of the closed cell, in VASP (10 atoms): 173 s on 16 vCPUs (AMD EPYC).", "r²SCAN+rVV10 single point of a slab, in VASP, 2 runs (10 atoms): 174 to 242 s each on 16 vCPUs (Intel Xeon).", "r²SCAN+rVV10 single point of a partly opened cut, in VASP (10 atoms): 155 s on 16 vCPUs (AMD EPYC).", "HSE06 single point of the closed cell, in VASP (10 atoms): 352 s on 32 vCPUs (Intel Xeon).", "HSE06 single point of a slab, in VASP (10 atoms): 485 s on 32 vCPUs (Intel Xeon).", "a search of faces in a wider cell on the learned potential PET-MAD, 3 runs (20 to 40 atoms): 514 to 1,309 s each on 16 vCPUs (AMD EPYC).", "r²SCAN phonons and stiffness of the unstrained crystal, in VASP (32 atoms): 3,332 s on 32 vCPUs (Intel Xeon)."]}